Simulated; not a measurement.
{"formula": "Fr5AuH4", "space_group": "Immm", "property": "Bader charges", "method": {"name": "r²SCAN+rVV10, with Bader's analysis of the density", "program": "our DFT code", "known_error": "In our tests on over 100 crystals, our DFT code's and VASP's mean charges of an element differed by 0.01 e in the median, and by about 0.3 e at most, in perchlorates, where our DFT code's match a calculation with all the electrons."}, "notes": ["A Bader charge is not an oxidation state: in a salt it's usually smaller, and in an alloy it also counts how the atoms share the space.", "Our own script averages the atoms' charges, and gives any maximum of the density on a bond between two like atoms of a non-metal or metalloid to those atoms.", "The values leave out spin–orbit coupling.", "The remaining notes are on the crystal's structure and ground state.", "Nearly all the compounds of Fr from which the hull is built are copies of like elements' compounds, so a missing competing phase is likelier than usual.", "The gap in r²SCAN+rVV10 is typically 20 to 30% too narrow, by our tests."], "structure": {"cell": {"a": 4.598, "b": 6.715, "c": 23.468}, "sites": [["Fr", "2a", 0, 0, 0], ["Fr", "4i", 0, 0, 0.1971], ["Fr", "4i", 0, 0, 0.3841], ["Au", "2d", 0.5, 0, 0.5], ["H", "4j", 0.5, 0, 0.103], ["H", "4j", 0.5, 0, 0.2931]], "relaxed_in": "r²SCAN+rVV10", "starting_structure": "a guess, made by putting other elements into another crystal's structure, with its cell estimated from like compounds, by learned potentials and a fit to DFT's volumes"}, "values": {"mean_charges_e": {"Fr": 0.76, "Au": -0.8, "H": -0.76}, "mean_basin_volumes_Å3": {"Fr": 46.8, "Au": 44.7, "H": 20.8}}, "ground_state": {"method": "r²SCAN+rVV10", "program": "our DFT code", "energy_above_hull_meV_per_atom": 40, "magnetic_order": "none"}, "run_times": {"this_property": ["Our DFT code, r²SCAN+rVV10 single point with Bader charges (10 atoms, 120 k-points): 63 s on 4 vCPUs (Intel Xeon)."]}}